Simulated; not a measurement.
{"material": "P-4m2 AlInAs₂(112) [zincblende (110)] on Pna2₁ MgSiN₂(100)", "family": "junctions of semiconductors and insulators", "design": {"substrate": "MgSiN2", "film": "AlInAs2", "fit": 1}, "method": "One abrupt interface between two stoichiometric slabs in vacuum, at 0 K, with the film strained to the substrate. Indices are on the axes of each space group's standard setting. Each crystal was relaxed beforehand in r²SCAN+rVV10 in VASP. The learned potential PET-MAD ranked its faces and endings, and with D3 chose the arrangement, and but for magnetic metals and some other magnets set the film's thinning and inner displacements and each slab's far face, which DFT holds as they are. r²SCAN+rVV10 in our DFT code (PAW, 480 eV, dipole correction) relaxed up to 6 Å on each side of the interface, and the same atoms of each slab alone, for up to three pairs of endings. The values are those of the pair with the highest work of separation less the cost of its two cuts, which is the potential's less what the bare slabs gain in DFT. Band edges are those of the unstrained bulk crystals in HSE06, plus any spin–orbit shift from r²SCAN in VASP, lined up by the atoms' potentials in each slab's middle, and followed to the interface along any field there.", "check_against_measurements": {"summary": "The valence offsets were compared with published measurements on 103 pairs, whatever face was measured, and the conduction offsets on 40, many of them derived from measured gaps. They were 0.91 and 0.93 eV off (root mean square). Half of the valence offsets were within 0.38 eV, but 19 missed by over 1 eV, and the worst by 3.9 eV. Sorted afterwards, those with a face that is said to be made neutral by a partly filled plane, or with a warning of a field, did no better than predicting no change, and those with a gap of over 6 eV were about 1.2 eV off. The work and the dipole are unchecked. About a fifth of the library was added after this comparison: most of its magnets, ordered alloys and semimetals, every crystal of over 24 atoms, and those with Pr, Nd or a noble gas.", "properties": {"valence offset": {"bar": "missed, with a mean error in a change of 0.92 eV, against a bar of 0.35 and 1.76 for predicting no change", "least_change_taken_as_resolved": "0.95 eV"}, "conduction offset": {"bar": "missed, with a mean error in a change of 0.70 eV, against a bar of 0.35 and 1.42 for predicting no change", "least_change_taken_as_resolved": "0.95 eV"}}}, "warnings": ["AlInAs₂ is a small ordered cell, which stands for a crystal whose mixed atoms are usually disordered. Its gap and band edges may differ from a random one's by a few tenths of an eV.", "Nothing tests how far the two crystals would react in time, or whether this interface could be grown. Other faces, endings or oxygen contents can give very different values."], "caution": "Some of these results are doubtful; see the notes after them.", "substrate": {"formula": "MgSiN2", "space_group": "Pna2_1", "lattice_lengths_A": [5.261, 6.445, 4.974], "face": "(100)", "cells_in_the_ending": 1, "outer_planes_before_relaxing": "MgSiN, N at 0.3 Å, MgSiN at 0.9 Å, N at 1.1 Å", "on_the_relaxed_bare_face": "each element's outermost atom lies at a depth of 0.0 Å for N, 0.0 Å for Mg and 0.6 Å for Si", "hse06_gap_eV": 5.59, "r2scan_rvv10_gap_without_spin_orbit_coupling_eV": 4.77, "spin_orbit_coupling_included": false, "bare_ionisation_energy_eV": 6.36, "bare_electron_affinity_eV": 0.78}, "film": {"formula": "AlInAs2", "space_group": "P-4m2", "lattice_lengths_A": [4.14, 4.14, 5.898], "face": "(112)", "cells_in_the_ending": 1, "outer_planes_before_relaxing": "AlInAs₂, AlInAs₂ at 2.2 Å", "on_the_relaxed_bare_face": "each element's outermost atom lies at a depth of 0.0 Å for As, 0.8 Å for In and 0.8 Å for Al", "note": "The lattice lengths are the unstrained crystal's, and the bare levels the strained film's.", "hse06_gap_eV": 1.4, "r2scan_rvv10_gap_without_spin_orbit_coupling_eV": 1.22, "spin_orbit_coupling_included": true, "bare_ionisation_energy_eV": 5.33, "bare_electron_affinity_eV": 3.93}, "fit": "2 cells of AlInAs₂(112) on 3 of MgSiN₂(100), with [11-1] along [01-1], in 96.2 Å² and 256 atoms; the film is strained by +3.9% and −4.9% in the plane and +0.2% along its normal", "values": {"valence_offset_eV": 1.99, "conduction_offset_eV": -2.2, "work_of_separation_J_per_m2": 1.28, "shortest_distance_across_A": 1.85, "interface_dipole_eV": 0.96, "alignment": "straddling (type I), with the lower conduction edge in AlInAs₂ and the higher valence edge in AlInAs₂"}, "standard_errors": {}, "definitions": {"valence_offset_eV": "The film's valence edge less the substrate's.", "conduction_offset_eV": "The film's conduction edge less the substrate's.", "work_of_separation_J_per_m2": "The energy to part the interface into two relaxed slabs, with the film still strained.", "shortest_distance_across_A": "The shortest distance between an atom of the substrate and one of the film.", "interface_dipole_eV": "How far joining raises the film's levels against the substrate's, from where a common vacuum level puts them."}, "search": ["the learned potential PET-MAD, with D3's dispersion, relaxed 32 placings, and has a work of separation of 1.32 J/m² for this one", "MgSiN₂ ends, before relaxing and in one cell of its face, in MgSiN, N at 0.3 Å, MgSiN at 0.9 Å, N at 1.1 Å", "AlInAs₂ ends, before relaxing and in one cell of its face, in AlInAs₂, AlInAs₂ at 2.2 Å", "AlInAs₂'s indices are on its ordered cell's axes, and its (112) is the (110) face of its parent zincblende"], "other_endings": [], "bonding": "shortest distance across 1.85 Å (Al–N, the film's atom first); contacts within 1.17 times their covalent radii and 0.7 Å of both atoms' shortest: Al–N 2.1 per nm² at 1.85–1.94 Å, As–N 1.0 per nm² at 1.94 Å, In–N 1.0 per nm² at 2.26 Å, As–Si 2.1 per nm² at 2.39–2.49 Å, As–Mg 1.0 per nm² at 2.50 Å, In–Si 1.0 per nm² at 2.55 Å, In–Mg 1.0 per nm² at 2.87 Å", "structure": {"cell_A": [[4.974, 6.445, 0.0], [-9.948, 6.445, 0.0], [0.0, 0.0, 53.76]], "symbols": "N Mg Si N N Si Mg N N Mg Si N N Si Mg N N Mg Si N N Si Mg N N Mg Si N N Si Mg N N Mg Si N N Si Mg N N Mg Si N N Si Mg N N Mg Si N N Si Mg N N Mg Si N N Si Mg N N Mg Si N N Si Mg N N Mg Si N N Si Mg N N Mg Si N N Si Mg N N Mg Si N N Si Mg N N Mg Si N N Si Mg N N Mg Si N N Si Mg N N Mg Si N N Si Mg N N Mg Si N N Si Mg N N Mg Si N N Si Mg N N Mg Si N N Si Mg N N Mg Si N N Si Mg N N Mg Si N N Si Mg N N Mg Si N N Si Mg N As In Al As As In Al As As In Al As As In Al As As In Al As As In Al As As In Al As As In Al As As In Al As As In Al As As In Al As As In Al As As In Al As As In Al As As In Al As As In Al As As In Al As As In Al As As In Al As As In Al As As In Al As As In Al As", "substrate_atoms": 168, "positions_from_the_learned_potential_A": [[-4.58, 11.93, 6.95], [-7.54, 5.61, 6.99], [-2.66, 8.91, 7.51], [-4.28, 9.04, 7.29], [-1.78, 10.3, 7.74], [-4.99, 4.11, 7.8], [-0.0, 7.2, 7.84], [-2.09, 7.42, 8.04], [-4.61, 10.65, 9.57], [-2.49, 10.5, 9.74], [-2.57, 7.23, 9.77], [-4.28, 7.06, 9.86], [-6.76, 5.84, 10.39], [-5.02, 5.63, 10.48], [-0.0, 8.87, 10.55], [-2.11, 8.66, 10.68], [-4.59, 11.89, 12.17], [-7.46, 5.65, 12.3], [-2.55, 8.86, 12.38], [-4.28, 9.05, 12.49], [-1.79, 10.28, 13.0], [-5.04, 4.03, 13.12], [-0.0, 7.24, 13.19], [-2.1, 7.45, 13.32], [-4.59, 10.67, 14.8], [-2.49, 10.46, 14.94], [-2.55, 7.25, 15.01], [-4.28, 7.06, 15.12], [-6.77, 5.83, 15.63], [-5.04, 5.64, 15.75], [-0.0, 8.88, 15.82], [-2.1, 8.67, 15.95], [-4.59, 11.89, 17.43], [-7.46, 5.65, 17.57], [-2.55, 8.86, 17.64], [-4.28, 9.05, 17.75], [-1.79, 10.28, 18.26], [-5.04, 4.03, 18.38], [-0.0, 7.24, 18.45], [-2.1, 7.45, 18.58], [-4.57, 10.66, 20.04], [-2.47, 10.46, 20.18], [-2.54, 7.24, 20.25], [-4.27, 7.04, 20.37], [-6.78, 5.85, 20.9], [-5.06, 5.65, 21.0], [0.03, 8.86, 21.04], [-2.08, 8.67, 21.18], [-4.57, 11.78, 22.63], [-7.48, 5.65, 22.84], [-2.54, 8.73, 22.85], [-4.29, 8.89, 22.93], [-1.88, 10.24, 23.54], [-5.07, 3.99, 23.59], [0.06, 7.24, 23.72], [-1.98, 7.44, 23.85], [0.39, 5.49, 6.95], [2.4, 5.61, 6.99], [-7.64, 8.91, 7.51], [0.69, 2.6, 7.29], [-6.75, 10.3, 7.74], [-4.99, 10.56, 7.8], [-4.98, 7.2, 7.84], [-7.06, 7.42, 8.04], [0.36, 4.2, 9.57], [2.49, 4.06, 9.74], [-7.54, 7.23, 9.77], [-9.25, 7.06, 9.86], [3.19, 5.84, 10.39], [-5.02, 12.07, 10.48], [-4.98, 8.87, 10.55], [-7.08, 8.66, 10.68], [0.38, 5.44, 12.17], [2.48, 5.65, 12.3], [-7.53, 8.86, 12.38], [0.69, 2.61, 12.49], [-6.77, 10.28, 13.0], [-5.04, 10.48, 13.12], [-4.98, 7.24, 13.19], [-7.08, 7.45, 13.32], [0.38, 4.22, 14.8], [2.48, 4.01, 14.94], [-7.53, 7.25, 15.01], [-9.25, 7.06, 15.12], [3.18, 5.83, 15.63], [-5.04, 12.08, 15.75], [-4.98, 8.88, 15.82], [-7.08, 8.67, 15.95], [0.38, 5.44, 17.43], [2.48, 5.65, 17.57], [-7.53, 8.86, 17.64], [0.69, 2.61, 17.75], [-6.77, 10.28, 18.26], [-5.04, 10.48, 18.38], [-4.98, 7.24, 18.45], [-7.08, 7.45, 18.58], [0.38, 4.26, 20.06], [2.46, 4.02, 20.16], [-7.52, 7.28, 20.28], [-9.26, 7.08, 20.43], [3.19, 5.81, 20.89], [-5.04, 12.05, 20.95], [-4.97, 8.85, 21.0], [-7.05, 8.71, 21.25], [0.4, 5.48, 22.72], [2.5, 5.6, 22.82], [-7.56, 8.87, 22.93], [0.68, 2.72, 22.89], [-6.63, 10.25, 23.76], [-4.89, 10.36, 23.55], [-5.27, 7.26, 23.8], [-7.4, 7.43, 23.85], [-4.58, 5.49, 6.95], [-2.57, 5.61, 6.99], [-2.66, 2.47, 7.51], [0.69, 9.04, 7.29], [-1.78, 3.86, 7.74], [-0.02, 4.11, 7.8], [-0.0, 0.76, 7.84], [2.89, 7.42, 8.04], [-4.61, 4.2, 9.57], [-2.49, 4.06, 9.74], [2.41, 7.23, 9.77], [0.7, 7.06, 9.86], [-1.78, 5.84, 10.39], [-0.05, 5.63, 10.48], [-0.0, 2.42, 10.55], [-2.11, 2.22, 10.68], [-4.59, 5.44, 12.17], [-2.49, 5.65, 12.3], [-2.55, 2.41, 12.38], [0.69, 9.05, 12.49], [-1.79, 3.84, 13.0], [-0.06, 4.03, 13.12], [-0.0, 0.79, 13.19], [2.87, 7.45, 13.32], [-4.59, 4.22, 14.8], [-2.49, 4.01, 14.94], [2.42, 7.25, 15.01], [0.69, 7.06, 15.12], [-1.79, 5.83, 15.63], [-0.06, 5.64, 15.75], [-0.0, 2.43, 15.82], [-2.1, 2.22, 15.95], [-4.59, 5.44, 17.43], [-2.49, 5.65, 17.57], [-2.55, 2.41, 17.64], [0.69, 9.05, 17.75], [-1.79, 3.84, 18.26], [-0.06, 4.03, 18.38], [-0.0, 0.79, 18.45], [2.87, 7.45, 18.58], [-4.61, 4.23, 20.08], [-2.51, 4.03, 20.19], [2.42, 7.25, 20.27], [0.7, 7.05, 20.38], [-1.81, 5.83, 20.94], [-0.08, 5.66, 21.01], [-0.05, 2.49, 20.98], [-2.13, 2.23, 21.22], [-4.7, 5.46, 22.73], [-2.55, 5.67, 22.91], [-2.54, 2.45, 22.93], [0.69, 9.03, 23.0], [-1.82, 3.87, 23.54], [-0.14, 4.06, 23.56], [0.05, 0.8, 23.29], [2.91, 7.39, 23.72], [-1.64, 10.65, 46.81], [2.91, 5.01, 46.04], [-4.5, 5.08, 46.0], [-4.44, 7.39, 46.65], [-7.81, 7.38, 44.5], [-2.91, 11.25, 44.55], [-5.39, 8.04, 44.47], [-5.43, 10.46, 44.28], [-4.11, 7.34, 42.44], [0.76, 1.54, 42.33], [3.27, 4.81, 42.3], [-1.77, 10.46, 42.28], [-5.35, 10.55, 40.35], [-5.44, 7.98, 40.27], [-2.94, 11.24, 40.25], [-7.96, 7.21, 40.17], [-1.63, 10.54, 38.27], [-1.72, 7.97, 38.19], [0.78, 1.56, 38.17], [-4.24, 7.19, 38.09], [-7.85, 7.31, 36.19], [-2.97, 11.18, 36.11], [-5.45, 7.99, 36.08], [-5.49, 10.41, 36.01], [-4.13, 7.29, 34.11], [0.75, 1.5, 34.03], [-1.73, 7.98, 34.0], [-1.77, 10.39, 33.92], [-5.38, 10.5, 32.02], [-5.47, 7.93, 31.95], [-2.98, 11.19, 31.92], [-7.99, 7.16, 31.84], [-1.63, 10.47, 29.92], [3.25, 4.67, 29.86], [0.64, 1.58, 29.93], [-4.14, 7.14, 29.87], [-7.85, 7.3, 28.1], [-2.99, 11.2, 27.82], [-5.49, 7.96, 28.05], [-5.52, 10.34, 27.6], [-4.54, 6.95, 26.16], [-8.59, 7.91, 25.75], [3.08, 4.47, 25.58], [-2.98, 10.31, 25.23], [3.34, 7.43, 46.81], [-2.06, 8.23, 46.04], [0.47, 1.86, 46.0], [0.53, 4.17, 46.65], [-2.83, 4.15, 44.5], [2.07, 8.02, 44.55], [-0.42, 4.82, 44.47], [-0.46, 7.23, 44.28], [0.87, 4.12, 42.44], [-4.21, 4.76, 42.33], [-1.7, 8.03, 42.3], [3.2, 7.24, 42.28], [-0.37, 7.33, 40.35], [-0.46, 4.76, 40.27], [2.03, 8.01, 40.25], [-2.98, 3.98, 40.17], [3.35, 7.32, 38.27], [3.26, 4.74, 38.19], [-4.2, 4.78, 38.17], [0.74, 3.97, 38.09], [-2.88, 4.08, 36.19], [2.01, 7.96, 36.11], [-0.47, 4.77, 36.08], [-0.52, 7.18, 36.01], [0.84, 4.07, 34.11], [-4.22, 4.72, 34.03], [3.25, 4.75, 34.0], [3.21, 7.17, 33.92], [-0.41, 7.28, 32.02], [-0.5, 4.71, 31.95], [1.99, 7.96, 31.92], [-3.02, 3.94, 31.84], [3.27, 7.23, 29.92], [-1.62, 7.89, 29.77], [-4.22, 4.73, 29.88], [0.71, 3.99, 29.72], [-2.82, 3.93, 27.99], [2.06, 7.82, 27.66], [-0.54, 4.82, 27.76], [-0.58, 7.24, 27.35], [0.7, 4.06, 25.79], [-4.32, 4.4, 26.0], [-2.42, 7.83, 25.61], [3.52, 6.97, 25.49]], "relaxed_positions_A": [[-4.58, 11.93, 6.95], [-7.54, 5.61, 6.99], [-2.66, 8.91, 7.51], [-4.28, 9.04, 7.29], [-1.78, 10.3, 7.74], [-4.99, 4.11, 7.8], [-0.0, 7.2, 7.84], [-2.09, 7.42, 8.04], [-4.61, 10.65, 9.57], [-2.49, 10.5, 9.74], [-2.57, 7.23, 9.77], [-4.28, 7.06, 9.86], [-6.76, 5.84, 10.39], [-5.02, 5.63, 10.48], [-0.0, 8.87, 10.55], [-2.11, 8.66, 10.68], [-4.59, 11.89, 12.17], [-7.46, 5.65, 12.3], [-2.55, 8.86, 12.38], [-4.28, 9.05, 12.49], [-1.79, 10.28, 13.0], [-5.04, 4.03, 13.12], [-0.0, 7.24, 13.19], [-2.1, 7.45, 13.32], [-4.59, 10.67, 14.8], [-2.49, 10.46, 14.94], [-2.55, 7.25, 15.01], [-4.28, 7.06, 15.12], [-6.77, 5.83, 15.63], [-5.04, 5.64, 15.75], [-0.0, 8.88, 15.82], [-2.1, 8.67, 15.95], [-4.59, 11.89, 17.43], [-7.46, 5.65, 17.57], [-2.55, 8.86, 17.64], [-4.28, 9.05, 17.75], [-1.79, 10.28, 18.26], [-5.04, 4.03, 18.38], [-0.0, 7.24, 18.45], [-2.1, 7.45, 18.58], [-4.56, 10.66, 20.04], [-2.45, 10.47, 20.21], [-2.55, 7.24, 20.26], [-4.28, 7.04, 20.35], [-6.78, 5.86, 20.92], [-5.05, 5.65, 21.02], [-0.01, 8.86, 21.08], [-2.11, 8.65, 21.18], [-4.58, 11.8, 22.65], [-7.47, 5.61, 22.89], [-2.51, 8.82, 22.88], [-4.28, 8.93, 22.95], [-1.78, 10.27, 23.41], [-5.06, 4.0, 23.58], [0.04, 7.27, 23.77], [-1.99, 7.51, 23.9], [0.39, 5.49, 6.95], [2.4, 5.61, 6.99], [-7.64, 8.91, 7.51], [0.69, 2.6, 7.29], [-6.75, 10.3, 7.74], [-4.99, 10.56, 7.8], [-4.98, 7.2, 7.84], [-7.06, 7.42, 8.04], [0.36, 4.2, 9.57], [2.49, 4.06, 9.74], [-7.54, 7.23, 9.77], [-9.25, 7.06, 9.86], [3.19, 5.84, 10.39], [-5.02, 12.07, 10.48], [-4.98, 8.87, 10.55], [-7.08, 8.66, 10.68], [0.38, 5.44, 12.17], [2.48, 5.65, 12.3], [-7.53, 8.86, 12.38], [0.69, 2.61, 12.49], [-6.77, 10.28, 13.0], [-5.04, 10.48, 13.12], [-4.98, 7.24, 13.19], [-7.08, 7.45, 13.32], [0.38, 4.22, 14.8], [2.48, 4.01, 14.94], [-7.53, 7.25, 15.01], [-9.25, 7.06, 15.12], [3.18, 5.83, 15.63], [-5.04, 12.08, 15.75], [-4.98, 8.88, 15.82], [-7.08, 8.67, 15.95], [0.38, 5.44, 17.43], [2.48, 5.65, 17.57], [-7.53, 8.86, 17.64], [0.69, 2.61, 17.75], [-6.77, 10.28, 18.26], [-5.04, 10.48, 18.38], [-4.98, 7.24, 18.45], [-7.08, 7.45, 18.58], [0.38, 4.25, 20.06], [2.47, 4.01, 20.18], [-7.51, 7.28, 20.29], [-9.25, 7.08, 20.42], [3.19, 5.81, 20.88], [-5.03, 12.05, 20.97], [-4.94, 8.85, 21.03], [-7.03, 8.71, 21.25], [0.42, 5.5, 22.73], [2.52, 5.63, 22.82], [-7.56, 8.87, 22.93], [0.69, 2.71, 22.87], [-6.68, 10.25, 23.74], [-4.92, 10.38, 23.57], [-5.23, 7.26, 23.8], [-7.4, 7.43, 23.86], [-4.58, 5.49, 6.95], [-2.57, 5.61, 6.99], [-2.66, 2.47, 7.51], [0.69, 9.04, 7.29], [-1.78, 3.86, 7.74], [-0.02, 4.11, 7.8], [-0.0, 0.76, 7.84], [2.89, 7.42, 8.04], [-4.61, 4.2, 9.57], [-2.49, 4.06, 9.74], [2.41, 7.23, 9.77], [0.7, 7.06, 9.86], [-1.78, 5.84, 10.39], [-0.05, 5.63, 10.48], [-0.0, 2.42, 10.55], [-2.11, 2.22, 10.68], [-4.59, 5.44, 12.17], [-2.49, 5.65, 12.3], [-2.55, 2.41, 12.38], [0.69, 9.05, 12.49], [-1.79, 3.84, 13.0], [-0.06, 4.03, 13.12], [-0.0, 0.79, 13.19], [2.87, 7.45, 13.32], [-4.59, 4.22, 14.8], [-2.49, 4.01, 14.94], [2.42, 7.25, 15.01], [0.69, 7.06, 15.12], [-1.79, 5.83, 15.63], [-0.06, 5.64, 15.75], [-0.0, 2.43, 15.82], [-2.1, 2.22, 15.95], [-4.59, 5.44, 17.43], [-2.49, 5.65, 17.57], [-2.55, 2.41, 17.64], [0.69, 9.05, 17.75], [-1.79, 3.84, 18.26], [-0.06, 4.03, 18.38], [-0.0, 0.79, 18.45], [2.87, 7.45, 18.58], [-4.61, 4.22, 20.08], [-2.51, 4.03, 20.23], [2.42, 7.25, 20.27], [0.7, 7.06, 20.37], [-1.8, 5.84, 20.95], [-0.08, 5.66, 21.03], [-0.05, 2.47, 20.99], [-2.11, 2.21, 21.2], [-4.63, 5.48, 22.72], [-2.55, 5.71, 22.97], [-2.52, 2.45, 22.92], [0.72, 9.02, 22.99], [-1.8, 3.89, 23.45], [-0.13, 4.05, 23.54], [0.11, 0.81, 23.36], [2.98, 7.41, 23.72], [-1.47, 10.65, 46.84], [3.08, 5.0, 46.07], [-4.34, 5.08, 46.03], [-4.28, 7.39, 46.68], [-7.64, 7.37, 44.53], [-2.74, 11.24, 44.58], [-5.22, 8.04, 44.5], [-5.27, 10.45, 44.31], [-3.94, 7.34, 42.47], [0.93, 1.53, 42.36], [3.44, 4.81, 42.33], [-1.6, 10.45, 42.31], [-5.18, 10.55, 40.38], [-5.27, 7.97, 40.3], [-2.78, 11.23, 40.28], [-7.79, 7.2, 40.2], [-1.46, 10.53, 38.3], [-1.55, 7.96, 38.22], [0.95, 1.55, 38.2], [-4.07, 7.19, 38.12], [-7.69, 7.3, 36.22], [-2.8, 11.17, 36.14], [-5.28, 7.98, 36.11], [-5.32, 10.4, 36.03], [-3.97, 7.29, 34.13], [0.92, 1.49, 34.06], [-1.56, 7.97, 34.03], [-1.6, 10.39, 33.95], [-5.22, 10.5, 32.05], [-5.31, 7.92, 31.97], [-2.81, 11.18, 31.95], [-7.83, 7.15, 31.87], [-1.49, 10.47, 30.04], [3.48, 4.73, 29.83], [0.81, 1.56, 29.93], [-4.05, 7.15, 29.86], [-7.77, 7.06, 28.16], [-1.74, 11.16, 27.51], [-5.49, 7.96, 28.04], [-5.53, 10.3, 27.4], [-4.48, 6.96, 26.18], [-8.46, 7.78, 25.82], [2.95, 4.44, 25.54], [-3.66, 10.46, 25.71], [3.5, 7.42, 46.84], [-1.9, 8.23, 46.07], [0.64, 1.86, 46.03], [0.7, 4.16, 46.68], [-2.66, 4.15, 44.53], [2.23, 8.02, 44.58], [-0.25, 4.81, 44.5], [-0.29, 7.23, 44.31], [1.03, 4.11, 42.47], [-4.05, 4.75, 42.36], [-1.53, 8.03, 42.33], [3.37, 7.23, 42.31], [-0.21, 7.32, 40.38], [-0.3, 4.75, 40.3], [2.2, 8.01, 40.28], [-2.82, 3.98, 40.2], [3.51, 7.31, 38.3], [3.43, 4.74, 38.22], [-4.03, 4.77, 38.2], [0.9, 3.97, 38.12], [-2.71, 4.08, 36.22], [2.17, 7.95, 36.14], [-0.31, 4.76, 36.11], [-0.35, 7.18, 36.03], [1.01, 4.06, 34.13], [-4.05, 4.71, 34.06], [3.41, 4.75, 34.03], [3.37, 7.16, 33.95], [-0.24, 7.28, 32.05], [-0.33, 4.7, 31.97], [2.16, 7.96, 31.95], [-2.85, 3.93, 31.87], [3.41, 7.29, 29.9], [-1.51, 7.91, 29.81], [-4.09, 4.71, 29.92], [0.9, 3.99, 29.72], [-2.76, 3.99, 27.97], [2.09, 7.88, 27.66], [-0.47, 4.81, 27.79], [-0.53, 7.25, 27.38], [0.62, 3.92, 25.8], [-4.41, 4.37, 26.01], [-2.46, 8.01, 25.62], [3.52, 6.93, 25.51]], "largest_force_eV_per_A": 0.051}, "notes_on_the_results": {"warnings": ["The joined cell has rearranged, moving an atom of As in AlInAs₂ by 2.0 Å, and another search could end elsewhere."]}, "run_times": ["structure search with the learned potential PET-MAD and D3 (256 atoms): 1,034 s on 16 vCPUs (AMD EPYC).", "r²SCAN+rVV10 potentials and edges of a bulk crystal in our DFT code, 2 runs (4 to 16 atoms): 4 to 6 s each on 16 vCPUs (AMD EPYC).", "HSE06 band edges of a bulk crystal in our DFT code, 2 runs (4 to 16 atoms): 7 to 16 s each on 16 vCPUs (AMD EPYC).", "r²SCAN+rVV10 relaxation of a slab in our DFT code, 3 runs (88 to 256 atoms): 72 to 2,291 s each on 16 vCPUs (Intel Xeon).", "r²SCAN+rVV10 single point of a slab in our DFT code, 3 runs (88 to 256 atoms): 101 to 776 s each on 16 vCPUs (Intel Xeon)."]}